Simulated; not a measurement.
{"material": "P-4m2 AlInP₂(112) [zincblende (110)] on I4/mmm OsAl₂(001)", "family": "junctions of semiconductors and insulators", "design": {"substrate": "OsAl2", "film": "AlInP2", "fit": 1}, "method": "One abrupt interface between two stoichiometric slabs in vacuum, at 0 K, with the film strained to the substrate. Indices are on the axes of each space group's standard setting. Each crystal was relaxed beforehand in r²SCAN+rVV10 in VASP. The learned potential PET-MAD ranked its faces and endings, and with D3 chose the arrangement, and but for magnetic metals and some other magnets set the film's thinning and inner displacements and each slab's far face, which DFT holds as they are. r²SCAN+rVV10 in our DFT code (PAW, 480 eV, dipole correction) relaxed up to 6 Å on each side of the interface, and the same atoms of each slab alone, for up to three pairs of endings. The values are those of the pair with the highest work of separation less the cost of its two cuts, which is the potential's less what the bare slabs gain in DFT. Band edges are those of the unstrained bulk crystals in HSE06, plus any spin–orbit shift from r²SCAN in VASP, lined up by the atoms' potentials in each slab's middle, and followed to the interface along any field there.", "check_against_measurements": {"summary": "The valence offsets were compared with published measurements on 103 pairs, whatever face was measured, and the conduction offsets on 40, many of them derived from measured gaps. They were 0.91 and 0.93 eV off (root mean square). Half of the valence offsets were within 0.38 eV, but 19 missed by over 1 eV, and the worst by 3.9 eV. Sorted afterwards, those with a face that is said to be made neutral by a partly filled plane, or with a warning of a field, did no better than predicting no change, and those with a gap of over 6 eV were about 1.2 eV off. The work and the dipole are unchecked. About a fifth of the library was added after this comparison: most of its magnets, ordered alloys and semimetals, every crystal of over 24 atoms, and those with Pr, Nd or a noble gas.", "properties": {"valence offset": {"bar": "missed, with a mean error in a change of 0.92 eV, against a bar of 0.35 and 1.76 for predicting no change", "least_change_taken_as_resolved": "0.95 eV"}, "conduction offset": {"bar": "missed, with a mean error in a change of 0.70 eV, against a bar of 0.35 and 1.42 for predicting no change", "least_change_taken_as_resolved": "0.95 eV"}}}, "known_limit": "Our DFT code often warns that a k-mesh, which is shifted off Γ, lacks the crystal's symmetry. For 107 bulk crystals with that warning, the HSE06 gaps were within 0.1 eV of VASP's. Its effect on the slabs is untested.", "warnings": ["AlInP₂ is a small ordered cell, which stands for a crystal whose mixed atoms are usually disordered. Its gap and band edges may differ from a random one's by a few tenths of an eV.", "Nothing tests how far the two crystals would react in time, or whether this interface could be grown. Other faces, endings or oxygen contents can give very different values."], "caution": "Some of these results are doubtful; see the notes after them.", "substrate": {"formula": "OsAl2", "space_group": "I4/mmm", "lattice_lengths_A": [3.149, 3.149, 8.285], "face": "(001)", "cells_in_the_ending": 1, "outer_planes_before_relaxing": "Al, Os at 1.3 Å, Al at 2.7 Å", "on_the_relaxed_bare_face": "each element's outermost atom lies at a depth of 0.0 Å for Al and 1.3 Å for Os", "hse06_gap_eV": 1.03, "r2scan_rvv10_gap_without_spin_orbit_coupling_eV": 0.5, "spin_orbit_coupling_included": true, "bare_ionisation_energy_eV": 3.92, "bare_electron_affinity_eV": 2.89}, "film": {"formula": "AlInP2", "space_group": "P-4m2", "lattice_lengths_A": [4.0, 4.0, 5.688], "face": "(112)", "cells_in_the_ending": 1, "outer_planes_before_relaxing": "AlInP₂, AlInP₂ at 2.1 Å", "on_the_relaxed_bare_face": "each element's outermost atom lies at a depth of 0.0 Å for P, 0.7 Å for In and 0.8 Å for Al", "note": "The lattice lengths are the unstrained crystal's, and the bare levels the strained film's.", "hse06_gap_eV": 2.19, "r2scan_rvv10_gap_without_spin_orbit_coupling_eV": 1.84, "spin_orbit_coupling_included": true, "bare_ionisation_energy_eV": 5.81, "bare_electron_affinity_eV": 3.62}, "fit": "2 cells of AlInP₂(112) on 9 of OsAl₂(001), with [02-1] along [010], in 89.3 Å² and 234 atoms; the film is strained by +2.2% and −3.8% in the plane and +0.4% along its normal", "values": {"valence_offset_eV": -0.3, "conduction_offset_eV": 0.85, "work_of_separation_J_per_m2": 1.67, "shortest_distance_across_A": 2.37, "interface_dipole_eV": 1.58, "alignment": "straddling (type I), with the lower conduction edge in OsAl₂ and the higher valence edge in OsAl₂"}, "standard_errors": {}, "definitions": {"valence_offset_eV": "The film's valence edge less the substrate's.", "conduction_offset_eV": "The film's conduction edge less the substrate's.", "work_of_separation_J_per_m2": "The energy to part the interface into two relaxed slabs, with the film still strained.", "shortest_distance_across_A": "The shortest distance between an atom of the substrate and one of the film.", "interface_dipole_eV": "How far joining raises the film's levels against the substrate's, from where a common vacuum level puts them."}, "search": ["the learned potential PET-MAD, with D3's dispersion, relaxed 32 placings, and has a work of separation of 1.51 J/m² for this one", "OsAl₂ ends, before relaxing and in one cell of its face, in Al, Os at 1.3 Å, Al at 2.7 Å", "AlInP₂ ends, before relaxing and in one cell of its face, in AlInP₂, AlInP₂ at 2.1 Å", "AlInP₂'s indices are on its ordered cell's axes, and its (112) is the (110) face of its parent zincblende"], "other_endings": [], "bonding": "shortest distance across 2.37 Å (P–Al, the film's atom first); contacts within 1.17 times their covalent radii and 0.7 Å of both atoms' shortest: P–Al 5.6 per nm² at 2.37–2.65 Å, In–Al 3.4 per nm² at 2.61–2.88 Å, Al–Al 2.2 per nm² at 2.65–2.68 Å", "structure": {"cell_A": [[-9.447, 0.0, 0.0], [-3.149, -9.447, 0.0], [0.0, 0.0, 56.0]], "symbols": "Al Os Al Al Os Al Al Os Al Al Os Al Al Os Al Al Os Al Al Os Al Al Os Al Al Os Al Al Os Al Al Os Al Al Os Al Al Os Al Al Os Al Al Os Al Al Os Al Al Os Al Al Os Al Al Os Al Al Os Al Al Os Al Al Os Al Al Os Al Al Os Al Al Os Al Al Os Al Al Os Al Al Os Al Al Os Al Al Os Al Al Os Al Al Os Al Al Os Al Al Os Al Al Os Al Al Os Al Al Os Al Al Os Al Al Os Al Al Os Al Al Os Al Al Os Al Al Os Al Al Os Al Al Os Al Al Os Al Al Os Al Al Os Al Al Os Al Al Os Al Al Os Al Al Os Al Al Os Al Al Os Al P In Al P P In Al P P In Al P P In Al P P In Al P P In Al P P In Al P P In Al P P In Al P P In Al P P In Al P P In Al P P In Al P P In Al P P In Al P P In Al P P In Al P P In Al P", "substrate_atoms": 162, "positions_from_the_learned_potential_A": [[-9.44, -6.3, 6.94], [-7.87, -4.72, 8.25], [-9.44, -6.3, 9.57], [-7.87, -4.72, 11.05], [-9.45, -6.3, 12.36], [-7.87, -4.72, 13.69], [-9.45, -6.3, 15.16], [-7.87, -4.72, 16.5], [-9.45, -6.3, 17.83], [-7.87, -4.72, 19.3], [-9.45, -6.3, 20.64], [-7.87, -4.72, 21.98], [-9.45, -6.3, 23.45], [-7.87, -4.72, 24.78], [-9.45, -6.3, 26.1], [-7.86, -4.72, 27.56], [-9.45, -6.28, 28.82], [-7.85, -4.64, 30.21], [-9.44, -3.15, 6.94], [-7.87, -1.57, 8.25], [-9.44, -3.15, 9.57], [-7.87, -1.57, 11.05], [-9.45, -3.15, 12.36], [-7.87, -1.57, 13.69], [-9.45, -3.15, 15.16], [-7.87, -1.57, 16.5], [-9.45, -3.15, 17.83], [-7.87, -1.57, 19.3], [-9.45, -3.15, 20.64], [-7.87, -1.57, 21.98], [-9.45, -3.15, 23.45], [-7.87, -1.57, 24.78], [-9.45, -3.15, 26.1], [-7.88, -1.58, 27.62], [-9.47, -3.18, 28.82], [-7.87, -1.73, 30.34], [-6.29, -6.3, 6.94], [-4.72, -4.72, 8.25], [-6.29, -6.3, 9.57], [-4.72, -4.72, 11.05], [-6.3, -6.3, 12.36], [-4.72, -4.72, 13.69], [-6.3, -6.3, 15.16], [-4.72, -4.72, 16.5], [-6.3, -6.3, 17.83], [-4.72, -4.72, 19.3], [-6.3, -6.3, 20.64], [-4.72, -4.72, 21.98], [-6.3, -6.3, 23.45], [-4.72, -4.72, 24.78], [-6.29, -6.3, 26.1], [-4.71, -4.72, 27.6], [-6.3, -6.28, 28.84], [-4.71, -4.71, 30.32], [-6.29, -3.15, 6.94], [-4.72, -1.57, 8.25], [-6.29, -3.15, 9.57], [-4.72, -1.57, 11.05], [-6.3, -3.15, 12.36], [-4.72, -1.57, 13.69], [-6.3, -3.15, 15.16], [-4.72, -1.57, 16.5], [-6.3, -3.15, 17.83], [-4.72, -1.57, 19.3], [-6.3, -3.15, 20.64], [-4.72, -1.57, 21.98], [-6.3, -3.15, 23.45], [-4.72, -1.57, 24.78], [-6.29, -3.14, 26.11], [-4.71, -1.56, 27.61], [-6.28, -3.14, 28.82], [-4.71, -1.49, 30.33], [-9.44, -9.45, 6.94], [-7.87, -7.87, 8.25], [-9.44, -9.45, 9.57], [-7.87, -7.87, 11.05], [-9.45, -9.45, 12.36], [-7.87, -7.87, 13.69], [-9.45, -9.45, 15.16], [-7.87, -7.87, 16.5], [-9.45, -9.45, 17.83], [-7.87, -7.87, 19.3], [-9.45, -9.45, 20.64], [-7.87, -7.87, 21.98], [-9.45, -9.45, 23.45], [-7.87, -7.87, 24.78], [-6.3, -0.0, 26.11], [-7.88, -7.88, 27.59], [-6.3, -0.0, 28.88], [-7.87, -7.81, 30.26], [-3.14, -6.3, 6.94], [-11.02, -4.72, 8.25], [-3.15, -6.3, 9.57], [-11.02, -4.72, 11.05], [-3.15, -6.3, 12.36], [-11.02, -4.72, 13.69], [-3.15, -6.3, 15.16], [-11.02, -4.72, 16.5], [-3.15, -6.3, 17.83], [-11.02, -4.72, 19.3], [-3.15, -6.3, 20.64], [-11.02, -4.72, 21.98], [-3.15, -6.3, 23.45], [-11.02, -4.72, 24.78], [-3.15, -6.3, 26.11], [-1.6, -4.73, 27.59], [-3.16, -6.31, 28.84], [-1.65, -4.78, 30.33], [-3.14, -3.15, 6.94], [-1.57, -1.57, 8.25], [-3.15, -3.15, 9.57], [-1.57, -1.57, 11.05], [-3.15, -3.15, 12.36], [-1.57, -1.57, 13.69], [-3.15, -3.15, 15.16], [-1.57, -1.57, 16.5], [-3.15, -3.15, 17.83], [-1.57, -1.57, 19.3], [-3.15, -3.15, 20.64], [-1.57, -1.57, 21.98], [-3.15, -3.15, 23.45], [-1.57, -1.57, 24.78], [-3.15, -3.14, 26.1], [-1.58, -1.57, 27.6], [-3.15, -3.15, 28.86], [-1.54, -1.63, 30.24], [-6.29, -9.45, 6.94], [-4.72, -7.87, 8.25], [-6.29, -9.45, 9.57], [-4.72, -7.87, 11.05], [-6.3, -9.45, 12.36], [-4.72, -7.87, 13.69], [-6.3, -9.45, 15.16], [-4.72, -7.87, 16.5], [-6.3, -9.45, 17.83], [-4.72, -7.87, 19.3], [-6.3, -9.45, 20.64], [-4.72, -7.87, 21.98], [-6.3, -9.45, 23.45], [-4.72, -7.87, 24.78], [-6.3, -9.44, 26.11], [-4.72, -7.88, 27.61], [-6.29, -9.43, 28.85], [-4.75, -7.82, 30.35], [-12.59, -9.45, 6.94], [-11.02, -7.87, 8.25], [-12.59, -9.45, 9.57], [-11.02, -7.87, 11.05], [-12.6, -9.45, 12.36], [-11.02, -7.87, 13.69], [-12.6, -9.45, 15.16], [-11.02, -7.87, 16.5], [-12.6, -9.45, 17.83], [-11.02, -7.87, 19.3], [-12.6, -9.45, 20.64], [-11.02, -7.87, 21.98], [-12.6, -9.45, 23.45], [-11.02, -7.87, 24.78], [-9.45, -0.0, 26.11], [-11.03, -7.88, 27.6], [-9.44, -0.02, 28.87], [-11.01, -7.9, 30.25], [-7.66, -3.31, 49.06], [-2.37, -0.75, 48.35], [-5.51, -3.04, 48.32], [-4.78, -0.92, 48.88], [-10.8, -9.26, 46.83], [-8.42, -2.24, 46.86], [-8.47, -9.32, 46.82], [-7.77, -7.04, 46.63], [-4.5, -1.0, 44.86], [-11.59, -8.13, 44.7], [-2.16, -1.04, 44.73], [-7.8, -3.46, 44.68], [-1.35, -2.2, 42.83], [-8.43, -9.33, 42.72], [-8.46, -2.25, 42.74], [-10.93, -9.41, 42.64], [-7.66, -3.39, 40.81], [-2.14, -1.07, 40.71], [-11.62, -8.17, 40.73], [-4.64, -1.15, 40.63], [-10.81, -9.3, 38.8], [-8.45, -2.26, 38.7], [-8.48, -9.35, 38.72], [-7.8, -7.06, 38.62], [-4.54, -1.01, 36.77], [-11.57, -8.19, 36.65], [-2.2, -1.05, 36.76], [-7.79, -3.51, 36.58], [-1.33, -2.19, 34.92], [-8.45, -9.38, 34.56], [-8.47, -2.3, 34.62], [-10.96, -9.42, 34.5], [-7.71, -3.24, 32.52], [-8.43, -6.03, 32.6], [-11.79, -7.98, 32.76], [-4.5, -1.45, 32.71], [-4.52, -8.04, 49.06], [-8.66, -5.48, 48.35], [-11.81, -7.76, 48.32], [-11.07, -5.64, 48.88], [-4.51, -4.54, 46.83], [-5.27, -6.96, 46.86], [-2.17, -4.6, 46.82], [-1.47, -2.32, 46.63], [-10.8, -5.72, 44.86], [-5.3, -3.4, 44.7], [-8.45, -5.77, 44.73], [-4.65, -8.19, 44.68], [-7.65, -6.92, 42.83], [-2.13, -4.61, 42.72], [-5.31, -6.98, 42.74], [-4.63, -4.69, 42.64], [-4.51, -8.11, 40.81], [-8.44, -5.79, 40.71], [-5.32, -3.44, 40.73], [-10.94, -5.87, 40.63], [-4.52, -4.57, 38.8], [-5.3, -6.98, 38.7], [-2.18, -4.63, 38.72], [-1.5, -2.34, 38.62], [-10.83, -5.77, 36.8], [-5.29, -3.42, 36.7], [-8.5, -5.79, 36.73], [-4.63, -8.24, 36.61], [-7.7, -6.94, 34.83], [-2.17, -4.54, 34.72], [-5.37, -6.99, 34.72], [-4.67, -4.75, 34.67], [-4.68, -8.05, 32.76], [-1.98, -1.14, 32.76], [-5.36, -3.64, 32.69], [-10.95, -5.72, 32.62]], "relaxed_positions_A": [[-9.44, -6.3, 6.94], [-7.87, -4.72, 8.25], [-9.44, -6.3, 9.57], [-7.87, -4.72, 11.05], [-9.45, -6.3, 12.36], [-7.87, -4.72, 13.69], [-9.45, -6.3, 15.16], [-7.87, -4.72, 16.5], [-9.45, -6.3, 17.83], [-7.87, -4.72, 19.3], [-9.45, -6.3, 20.64], [-7.87, -4.72, 21.98], [-9.45, -6.3, 23.45], [-7.87, -4.72, 24.78], [-9.45, -6.3, 26.13], [-7.86, -4.72, 27.57], [-9.46, -6.28, 28.82], [-7.83, -4.65, 30.24], [-9.44, -3.15, 6.94], [-7.87, -1.57, 8.25], [-9.44, -3.15, 9.57], [-7.87, -1.57, 11.05], [-9.45, -3.15, 12.36], [-7.87, -1.57, 13.69], [-9.45, -3.15, 15.16], [-7.87, -1.57, 16.5], [-9.45, -3.15, 17.83], [-7.87, -1.57, 19.3], [-9.45, -3.15, 20.64], [-7.87, -1.57, 21.98], [-9.45, -3.15, 23.45], [-7.87, -1.57, 24.78], [-9.46, -3.15, 26.13], [-7.88, -1.57, 27.62], [-9.46, -3.19, 28.83], [-7.89, -1.72, 30.37], [-6.29, -6.3, 6.94], [-4.72, -4.72, 8.25], [-6.29, -6.3, 9.57], [-4.72, -4.72, 11.05], [-6.3, -6.3, 12.36], [-4.72, -4.72, 13.69], [-6.3, -6.3, 15.16], [-4.72, -4.72, 16.5], [-6.3, -6.3, 17.83], [-4.72, -4.72, 19.3], [-6.3, -6.3, 20.64], [-4.72, -4.72, 21.98], [-6.3, -6.3, 23.45], [-4.72, -4.72, 24.78], [-6.29, -6.3, 26.13], [-4.71, -4.71, 27.61], [-6.29, -6.26, 28.84], [-4.7, -4.7, 30.37], [-6.29, -3.15, 6.94], [-4.72, -1.57, 8.25], [-6.29, -3.15, 9.57], [-4.72, -1.57, 11.05], [-6.3, -3.15, 12.36], [-4.72, -1.57, 13.69], [-6.3, -3.15, 15.16], [-4.72, -1.57, 16.5], [-6.3, -3.15, 17.83], [-4.72, -1.57, 19.3], [-6.3, -3.15, 20.64], [-4.72, -1.57, 21.98], [-6.3, -3.15, 23.45], [-4.72, -1.57, 24.78], [-6.28, -3.13, 26.13], [-4.69, -1.56, 27.62], [-6.28, -3.13, 28.83], [-4.67, -1.49, 30.35], [-9.44, -9.45, 6.94], [-7.87, -7.87, 8.25], [-9.44, -9.45, 9.57], [-7.87, -7.87, 11.05], [-9.45, -9.45, 12.36], [-7.87, -7.87, 13.69], [-9.45, -9.45, 15.16], [-7.87, -7.87, 16.5], [-9.45, -9.45, 17.83], [-7.87, -7.87, 19.3], [-9.45, -9.45, 20.64], [-7.87, -7.87, 21.98], [-9.45, -9.45, 23.45], [-7.87, -7.87, 24.78], [-6.3, -0.0, 26.14], [-7.88, -7.87, 27.61], [-6.3, -0.0, 28.89], [-7.86, -7.78, 30.29], [-3.14, -6.3, 6.94], [-11.02, -4.72, 8.25], [-3.15, -6.3, 9.57], [-11.02, -4.72, 11.05], [-3.15, -6.3, 12.36], [-11.02, -4.72, 13.69], [-3.15, -6.3, 15.16], [-11.02, -4.72, 16.5], [-3.15, -6.3, 17.83], [-11.02, -4.72, 19.3], [-3.15, -6.3, 20.64], [-11.02, -4.72, 21.98], [-3.15, -6.3, 23.45], [-11.02, -4.72, 24.78], [-3.16, -6.3, 26.13], [-1.61, -4.73, 27.6], [-3.17, -6.3, 28.86], [-1.66, -4.78, 30.35], [-3.14, -3.15, 6.94], [-1.57, -1.57, 8.25], [-3.15, -3.15, 9.57], [-1.57, -1.57, 11.05], [-3.15, -3.15, 12.36], [-1.57, -1.57, 13.69], [-3.15, -3.15, 15.16], [-1.57, -1.57, 16.5], [-3.15, -3.15, 17.83], [-1.57, -1.57, 19.3], [-3.15, -3.15, 20.64], [-1.57, -1.57, 21.98], [-3.15, -3.15, 23.45], [-1.57, -1.57, 24.78], [-3.15, -3.14, 26.13], [-1.59, -1.57, 27.61], [-3.15, -3.15, 28.88], [-1.54, -1.65, 30.28], [-6.29, -9.45, 6.94], [-4.72, -7.87, 8.25], [-6.29, -9.45, 9.57], [-4.72, -7.87, 11.05], [-6.3, -9.45, 12.36], [-4.72, -7.87, 13.69], [-6.3, -9.45, 15.16], [-4.72, -7.87, 16.5], [-6.3, -9.45, 17.83], [-4.72, -7.87, 19.3], [-6.3, -9.45, 20.64], [-4.72, -7.87, 21.98], [-6.3, -9.45, 23.45], [-4.72, -7.87, 24.78], [-6.3, -9.44, 26.13], [-4.71, -7.88, 27.62], [-6.29, -9.41, 28.88], [-4.75, -7.82, 30.36], [-12.59, -9.45, 6.94], [-11.02, -7.87, 8.25], [-12.59, -9.45, 9.57], [-11.02, -7.87, 11.05], [-12.6, -9.45, 12.36], [-11.02, -7.87, 13.69], [-12.6, -9.45, 15.16], [-11.02, -7.87, 16.5], [-12.6, -9.45, 17.83], [-11.02, -7.87, 19.3], [-12.6, -9.45, 20.64], [-11.02, -7.87, 21.98], [-12.6, -9.45, 23.45], [-11.02, -7.87, 24.78], [-9.45, -0.01, 26.13], [-11.03, -7.88, 27.61], [-9.45, -0.03, 28.89], [-11.03, -7.92, 30.26], [-7.67, -3.33, 49.1], [-2.37, -0.77, 48.38], [-5.52, -3.05, 48.35], [-4.78, -0.93, 48.91], [-10.81, -9.28, 46.86], [-8.43, -2.25, 46.89], [-8.48, -9.34, 46.85], [-7.77, -7.06, 46.66], [-4.51, -1.01, 44.89], [-11.6, -8.14, 44.73], [-2.16, -1.06, 44.76], [-7.81, -3.48, 44.72], [-1.36, -2.21, 42.86], [-8.44, -9.34, 42.75], [-8.47, -2.27, 42.78], [-10.94, -9.43, 42.67], [-7.66, -3.4, 40.84], [-2.15, -1.08, 40.74], [-11.62, -8.18, 40.76], [-4.65, -1.17, 40.66], [-10.82, -9.31, 38.83], [-8.46, -2.27, 38.73], [-8.48, -9.37, 38.75], [-7.81, -7.08, 38.65], [-4.55, -1.02, 36.79], [-11.58, -8.21, 36.68], [-2.2, -1.08, 36.78], [-7.79, -3.52, 36.59], [-1.33, -2.23, 34.92], [-8.45, -9.39, 34.6], [-8.47, -2.33, 34.62], [-10.96, -9.44, 34.52], [-7.72, -3.23, 32.48], [-8.42, -6.14, 32.59], [-11.8, -8.01, 32.83], [-4.54, -1.45, 32.71], [-4.52, -8.05, 49.1], [-8.67, -5.49, 48.38], [-11.81, -7.78, 48.35], [-11.08, -5.65, 48.91], [-4.51, -4.55, 46.86], [-5.28, -6.98, 46.89], [-2.18, -4.61, 46.85], [-1.47, -2.33, 46.66], [-10.81, -5.74, 44.89], [-5.3, -3.42, 44.73], [-8.46, -5.78, 44.76], [-4.66, -8.2, 44.72], [-7.65, -6.94, 42.86], [-2.14, -4.62, 42.75], [-5.32, -6.99, 42.78], [-4.64, -4.7, 42.67], [-4.51, -8.12, 40.84], [-8.45, -5.81, 40.74], [-5.33, -3.46, 40.76], [-10.95, -5.89, 40.66], [-4.52, -4.59, 38.83], [-5.31, -7.0, 38.73], [-2.18, -4.64, 38.75], [-1.51, -2.35, 38.65], [-10.84, -5.79, 36.82], [-5.3, -3.43, 36.74], [-8.51, -5.8, 36.76], [-4.64, -8.26, 36.63], [-7.7, -6.96, 34.85], [-2.17, -4.59, 34.74], [-5.37, -7.01, 34.75], [-4.67, -4.77, 34.7], [-4.68, -8.04, 32.75], [-2.01, -1.13, 32.79], [-5.35, -3.67, 32.73], [-10.94, -5.75, 32.6]], "largest_force_eV_per_A": 0.067}, "notes_on_the_results": {"warnings": ["The slab of OsAl₂ carries a field, by which its levels are put 0.23 eV higher at the interface than in its middle. The values are less sure for that.", "Alone, the slab of OsAl₂ has states deep in its gap, as a face that isn't fully reconstructed does. Its bare levels, the dipole and the work may therefore be far from a real surface's, and so may the line-up where the crystals hardly bond.", "The joined cell has next to no gap in r²SCAN, so the offsets depend on how the states there are filled."]}, "run_times": ["structure search with the learned potential PET-MAD and D3 (234 atoms): 280 s on 16 vCPUs (Intel Xeon).", "r²SCAN+rVV10 potentials and edges of a bulk crystal in our DFT code, 2 runs (3 to 4 atoms): 3 to 5 s each on 16 vCPUs (AMD EPYC).", "HSE06 band edges of a bulk crystal in our DFT code, 2 runs (3 to 4 atoms): 5 to 7 s each on 16 vCPUs (AMD EPYC).", "r²SCAN+rVV10 relaxation of a slab in our DFT code, 3 runs (72 to 234 atoms): 76 to 701 s each on 16 vCPUs (Intel Xeon).", "r²SCAN+rVV10 single point of a slab in our DFT code, 3 runs (72 to 234 atoms): 51 to 842 s each on 16 vCPUs (AMD EPYC, Intel Xeon)."]}